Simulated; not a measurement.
{"formula": "Y4Cu3In", "space_group": "Pmm2", "property": "Bader charges", "method": {"name": "r²SCAN, with Bader's analysis of the density", "program": "our DFT code", "known_error": "In our tests on over 100 crystals, our DFT code's and VASP's mean charges of an element differed by 0.01 e in the median, and by about 0.3 e at most, in perchlorates, where our DFT code's match a calculation with all the electrons."}, "notes": ["Sites are numbered by element in the order of the structure's list, and are given only where an element's atoms differ by 0.05 e or more.", "A Bader charge is not an oxidation state: in a salt it's usually smaller, and in an alloy it also counts how the atoms share the space.", "Our own script averages the atoms' charges, and gives any maximum of the density on a bond between two like atoms of a non-metal or metalloid to those atoms.", "Electrons between the atoms, as in an electride, count as an atom's unless the density has a maximum there."], "caution": "The crystal's structure or ground state is in some doubt; see the notes after the results.", "structure": {"cell": {"a": 3.801, "b": 4.522, "c": 10.79}, "sites": [["Y", "1a", 0, 0, 0], ["Y", "1b", 0, 0.5, 0.322], ["Y", "1c", 0.5, 0, 0.5229], ["Y", "1d", 0.5, 0.5, 0.7857], ["Cu", "1a", 0, 0, 0.722], ["Cu", "1b", 0, 0.5, 0.5914], ["Cu", "1c", 0.5, 0, 0.2386], ["In", "1d", 0.5, 0.5, 0.089]], "relaxed_in": "r²SCAN", "starting_structure": "a guess, made by putting other elements into a known structure and scaling its cell"}, "values": {"mean_charges_e": {"Y": 1.49, "Cu": -1.48, "In": -1.53}, "charges_of_unlike_sites_e": {"Y1": 1.46, "Y2": 1.49, "Y3": 1.51, "Y4": 1.52, "Cu1": -1.51, "Cu2": -1.54, "Cu3": -1.4}, "mean_basin_volumes_Å3": {"Y": 18.3, "Cu": 26.2, "In": 33.5}}, "ground_state": {"method": "r²SCAN", "program": "our DFT code", "energy_above_hull_meV_per_atom": 67, "magnetic_order": "ferromagnetic", "kind_of_order_is_decided_in_this_method": false}, "notes_on_the_results": {"notes": ["The remaining notes are on the crystal's structure and ground state.", "The magnetic order is undecided, since a rougher run with opposed spins, which are slight within the atomic spheres, ended near or below parallel spins and wasn't followed up. DFT often gives a metal weak moments that the real one lacks, so this one's may not be real."]}, "run_times": {"this_property": ["Our DFT code, r²SCAN single point with Bader charges (8 atoms, 480 k-points, spin-polarised): 75 s on 16 vCPUs (AMD EPYC)."]}}